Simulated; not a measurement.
{"formula": "Ra4AcIr3O12", "space_group": "C2/m", "property": "orbital make-up of the electronic states", "method": {"name": "r²SCAN, with Löwdin's projections of the states", "program": "our DFT code", "known_error": "In our tests on 61 crystals, our DFT code and VASP agreed within 0.05 eV on a centre and 1 point on a share nine times in ten, but another choice of orbitals often changes a share by 10 to 60% of itself, and typically moves a centre by 0.1 eV, or by 0.3 for an early metal's d and 0.7 for a metal's p."}, "notes": ["Our DFT code projects the states on free atoms' orbitals, made orthogonal by Löwdin's method, and our own script averages over energy, so counts and shares are approximate.", "A shell's centre is the mean energy of the middle 80% of its filled states, over all its element's atoms, and its marks are the means around their 10% and 90% points. Its count includes its share of the bonds, so a formally empty shell has one too.", "What a shell has below the lowest energy that is counted, as in the 2s bands of N, O and F, is left out, so its count can be short.", "Energies are from the valence-band top, and states are counted down to −12 eV. A shell may have gaps between its marks, so its centre is a mean and needn't be a level. Weight in a distant band can pull a mark far out, and the centre too.", "The shares of the highest filled and the lowest empty state are means over any states that are degenerate with them. Those within 0.3 eV can differ, since a flatter band nearby can outweigh that state.", "The rest of the states lies in shells that aren't named, such as most elements' outer s, or in no orbital, as between the atoms. Most metals' empty p shells aren't projected on, so their neighbours' counts and shares take in part of that weight.", "The empty d shell of Ra is projected on for the shares, and not for the counts.", "The d shells of Ra and Ac are wide enough to take in part of the neighbours' states, so their weight in the filled states can be too high.", "The f shell of Ac is empty in the free atom, so its count is mixed in from other states, and its weight in the filled states depends much on the projection.", "These states are calculated without spin–orbit coupling, which would split Ir 5d, and could mix or swap the make-up of the band edges.", "The remaining notes are on the crystal's structure and ground state.", "Nearly all the compounds of Ra from which the hull is built are copies of like elements' compounds, so a missing competing phase is likelier than usual.", "The ground state's two gaps alone don't show whether spin–orbit coupling has inverted the bands.", "The magnetic orders were compared without spin–orbit coupling, which is strong on Ir, and can change which is lowest.", "r²SCAN can choose the wrong magnetic order, or give one to a crystal that really has none."], "caution": "The crystal's structure or ground state is in some doubt; see the notes after the results.", "structure": {"cell": {"a": 10.406, "b": 6.101, "c": 10.823, "beta": 109.09}, "sites": [["Ra", "4i", 0.1303, 0, 0.3918], ["Ra", "4i", 0.2778, 0, 0.8347], ["Ac", "2a", 0, 0, 0], ["Ir", "2d", 0, 0.5, 0.5], ["Ir", "4i", 0.4205, 0, 0.2529], ["O", "4i", 0.2335, 0, 0.1442], ["O", "4i", 0.3857, 0, 0.6201], ["O", "8j", 0.038, 0.2693, 0.853], ["O", "8j", 0.1126, 0.2649, 0.622]], "relaxed_in": "r²SCAN", "starting_structure": "a guess, made by putting other elements into another crystal's structure, with its cell estimated from like compounds, by learned potentials and a fit to DFT's volumes"}, "values": {"filled_shells": {"Ac 6d": {"electrons_per_atom": 1.4, "centre_eV": -3.85, "lower_mark_eV": -8.8, "upper_mark_eV": -1.0}, "Ac 5f": {"electrons_per_atom": 0.6, "centre_eV": -3.14, "lower_mark_eV": -7.9, "upper_mark_eV": -0.7}, "Ir 5d": {"electrons_per_atom": 6.6, "centre_eV": -4.09, "lower_mark_eV": -7.0, "upper_mark_eV": -0.4}, "O 2p": {"electrons_per_atom": 5.0, "centre_eV": -3.64, "lower_mark_eV": -6.3, "upper_mark_eV": -1.4}}, "shares_within_0.3_eV_of_the_valence_band_top_percent": {"Ir 5d": 49, "O 2p": 43, "Ra 6d": 3, "Ac 6d": 1, "Ac 5f": 1, "the rest": 3}, "shares_within_0.3_eV_of_the_conduction_band_bottom_percent": {"Ir 5d": 53, "O 2p": 40, "Ra 6d": 3, "Ac 6d": 1, "Ac 5f": 1, "the rest": 2}, "shares_of_the_highest_filled_state_percent": {"Ir 5d": 50, "O 2p": 45, "Ra 6d": 2, "Ac 5f": 1, "the rest": 2}, "shares_of_the_lowest_empty_state_percent": {"Ir 5d": 55, "O 2p": 35, "Ra 6d": 4, "Ac 6d": 2, "Ac 5f": 1, "the rest": 3}}, "ground_state": {"method": "r²SCAN", "program": "our DFT code", "energy_above_hull_meV_per_atom": 0, "magnetic_order": "antiferromagnetic"}, "notes_on_the_results": {"notes": ["The remaining notes are on the crystal's structure and ground state.", "Without a U, the gap in r²SCAN of a compound with moments on an open d shell can be several times too narrow."]}, "run_times": {"this_property": ["Our DFT code, r²SCAN single point with density of states, 2 runs (20 atoms, 6×6×6 k-mesh, 11×11×11 k-mesh for the density of states, spin-polarised): 20 to 22 min each on 16 vCPUs (Intel Xeon).", "Of these, the runs added for the analysis of the shells (methods run: r²SCAN) used 5.8 vCPU-hours.", "Of these, the runs added for the analysis of the band edges (methods run: r²SCAN) used 5.4 vCPU-hours.", "A calculation may also rest on runs that weren't added for it."]}}